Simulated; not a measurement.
{"material": "amorphous Si₅₅Y₃₀La₁₅ oxynitride with 36% N", "family": "silicate, aluminate and oxynitride glasses", "design": {"Al": 0, "Mg": 0, "Sr": 0, "La": 15, "Y": 30, "Sc": 0, "Ta": 0, "Ti": 0, "nitrogen": 36}, "nominal_atomic_percent": {"Si": 21.96, "Y": 11.98, "La": 5.99, "O": 38.44, "N": 21.62}, "method": "One small cell of this glass, which a learned potential quenched from the melt. r²SCAN in the DFT code relaxed the atoms without spin, in a cell whose volume the potential had set, and HSE06 was run on the result. A gap lies between a cell's highest filled and lowest empty levels at Γ, so tail and defect states count. The formation energy is from the elements' crystals and O₂ and N₂ molecules, with no correction. The quench is many orders of magnitude faster than any real melt's, and the glass has no hydrogen or pores, so a deposited film may be denser or lighter. This composition may crystallise, unmix or lose nitrogen when it is really melted.", "check_against_measurements": "None of these values has been checked against measurements.", "atoms_in_the_cell": {"La": 4, "N": 17, "O": 30, "Si": 18, "Y": 9}, "shows_crystalline_order": false, "formation_energy_ev_per_atom": -2.555, "r2scan_gap_ev": 3.275, "hse06_gap_ev": 4.492, "relaxation": {"converged": true, "steps": 16, "energy_change_ev": -0.202, "largest_force_left_ev_per_angstrom": 0.052}, "structure_from_the_learned_potential": {"cubic_cell_side_angstrom": 10.149, "positions_angstrom": {"La": [[5.064, 2.812, 4.169], [1.283, 3.586, 6.839], [2.853, 5.502, 3.011], [4.471, 9.334, 3.033]], "N": [[7.064, 9.562, 3.776], [0.632, 1.337, 5.339], [3.127, 9.318, 0.873], [6.032, 4.091, 6.705], [6.702, 4.79, 0.417], [8.221, 0.055, 6.43], [2.227, 1.435, 3.386], [1.297, 4.118, 1.346], [8.109, 5.301, 8.271], [5.767, 0.482, 6.173], [9.764, 9.992, 3.38], [8.802, 4.32, 5.512], [9.568, 2.839, 3.17], [9.427, 6.053, 0.437], [7.03, 4.337, 3.277], [8.961, 3.227, 0.218], [2.006, 6.71, 0.828]], "O": [[1.764, 0.625, 9.368], [4.599, 4.097, 2.162], [7.984, 0.554, 1.308], [4.075, 4.843, 4.937], [5.603, 6.5, 2.343], [7.367, 6.474, 6.093], [4.196, 6.126, 9.697], [8.764, 8.508, 9.419], [1.191, 4.9, 4.684], [8.199, 8.145, 1.898], [6.503, 8.576, 7.853], [2.761, 9.597, 5.234], [5.048, 1.357, 2.286], [0.386, 8.693, 0.965], [4.575, 6.457, 7.081], [3.21, 2.018, 5.944], [7.425, 2.05, 4.627], [2.573, 8.05, 8.638], [0.338, 9.234, 6.855], [0.204, 6.575, 6.33], [6.819, 1.086, 8.722], [9.967, 1.689, 7.798], [1.559, 5.44, 8.966], [4.481, 2.3, 9.86], [4.029, 10.08, 8.289], [5.032, 7.903, 4.643], [3.464, 4.073, 7.405], [2.143, 7.996, 3.051], [0.571, 1.571, 1.432], [9.401, 6.768, 4.005]], "Si": [[4.535, 4.936, 6.505], [0.413, 1.357, 3.424], [0.901, 5.448, 0.402], [8.235, 3.435, 4.062], [9.925, 5.63, 5.056], [2.873, 9.596, 9.321], [7.554, 4.905, 6.676], [10.061, 3.124, 1.528], [9.871, 0.592, 6.602], [6.039, 4.961, 1.982], [7.141, 0.464, 5.105], [6.821, 0.016, 7.504], [8.299, 4.761, 9.93], [1.905, 8.285, 1.453], [2.321, 1.023, 5.033], [9.188, 7.756, 0.645], [8.291, 9.724, 2.589], [2.723, 6.59, 9.405]], "Y": [[6.028, 6.375, 8.804], [9.686, 0.724, 9.798], [0.712, 8.5, 4.704], [8.814, 7.726, 7.396], [4.372, 8.617, 6.569], [6.995, 7.083, 3.938], [4.689, 2.093, 7.75], [6.461, 2.15, 0.609], [2.901, 1.842, 1.15]]}}, "structure_relaxed_by_dft": {"cubic_cell_side_angstrom": 10.149, "positions_angstrom": {"La": [[5.092, 2.829, 4.179], [1.226, 3.715, 6.973], [2.88, 5.526, 3.014], [4.457, 9.368, 3.037]], "N": [[7.055, 9.546, 3.728], [0.601, 1.207, 5.289], [3.116, 9.361, 0.851], [5.991, 4.069, 6.697], [6.708, 4.855, 0.408], [8.229, 0.005, 6.389], [2.237, 1.48, 3.388], [1.309, 4.117, 1.322], [8.12, 5.211, 8.271], [5.76, 0.475, 6.113], [9.752, 10.028, 3.269], [8.746, 4.318, 5.463], [9.579, 2.847, 3.15], [9.463, 6.021, 0.421], [7.011, 4.272, 3.227], [8.946, 3.201, 0.235], [2.052, 6.721, 0.833]], "O": [[1.728, 0.626, 9.33], [4.593, 4.105, 2.149], [7.951, 0.508, 1.249], [4.047, 4.849, 4.945], [5.598, 6.494, 2.415], [7.307, 6.448, 6.206], [4.261, 6.207, 9.706], [8.731, 8.431, 9.39], [1.137, 4.958, 4.569], [8.235, 8.093, 1.898], [6.459, 8.585, 7.843], [2.819, 9.666, 5.214], [5.039, 1.376, 2.269], [0.387, 8.678, 0.928], [4.546, 6.462, 7.069], [3.163, 2.078, 5.982], [7.444, 2.018, 4.591], [2.573, 8.069, 8.63], [0.352, 9.163, 6.837], [0.238, 6.085, 6.653], [6.814, 1.087, 8.663], [9.944, 1.64, 7.785], [1.637, 5.444, 8.984], [4.499, 2.332, 9.852], [4.018, 10.118, 8.287], [5.022, 7.917, 4.668], [3.437, 4.103, 7.434], [2.144, 8.037, 3.026], [0.597, 1.586, 1.426], [9.393, 6.976, 4.435]], "Si": [[4.507, 4.939, 6.513], [0.426, 1.388, 3.388], [0.946, 5.467, 0.398], [8.235, 3.412, 4.035], [9.929, 5.605, 5.16], [2.865, 9.625, 9.303], [7.53, 4.851, 6.684], [10.074, 3.123, 1.513], [9.873, 0.534, 6.608], [6.031, 4.979, 1.969], [7.155, 0.439, 5.072], [6.811, 0.001, 7.459], [8.297, 4.734, 9.924], [1.916, 8.309, 1.423], [2.311, 1.084, 5.047], [9.204, 7.719, 0.617], [8.268, 9.693, 2.53], [2.78, 6.62, 9.41]], "Y": [[6.077, 6.426, 8.747], [9.676, 0.739, 9.817], [0.728, 8.699, 4.599], [8.93, 7.589, 7.366], [4.351, 8.634, 6.579], [6.943, 7.114, 4.043], [4.694, 2.111, 7.745], [6.449, 2.136, 0.613], [2.947, 1.918, 1.17]]}}, "run_times": ["a learned potential's quench at 7 K/ps in LAMMPS, 4 melts to a run, 4 runs (398 to 401 atoms): 4,112 to 4,558 s each on 4 vCPUs (AMD EPYC).", "a learned potential's quench of 6 small cells in LAMMPS (80 atoms): 218 s on 4 vCPUs (AMD EPYC).", "r²SCAN relaxation, 6 runs (78 to 80 atoms): 32 to 133 s each on 16 vCPUs (AMD EPYC, Intel Xeon).", "r²SCAN single point, 6 runs (78 to 80 atoms): 7 to 25 s each on 16 vCPUs (AMD EPYC, Intel Xeon).", "HSE06 single point, 6 runs (78 to 80 atoms): 14 to 45 s each on 16 vCPUs (AMD EPYC, Intel Xeon)."]}